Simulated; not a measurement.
{"reaction": "MoI4 + (CH3)3CNH2 → Mo((CH3)3CNH)I3 + HI", "what": "Protolysis in the gas: the (CH3)3CNH of (CH3)3CNH2 takes the place of I on Mo, and that leaves with its H.", "about": "One reaction of two uncharged molecules in the gas. The first is a precursor for atomic layer or chemical vapour deposition, a fragment of one or the product of its earlier exchanges, and the other a co-reactant, etchant, by-product or radical that it may meet. Such reactions run where doses overlap, and are only analogues of those on a surface. The reaction was listed by rule, so the same pair may react faster in another way, and its molecules may never have been made. Each is taken as a monomer, though some, such as BH3 and many of Al's, dimerise. Formulas show which atoms are joined, and no multiple bonds.", "method": {"program": "PySCF 2.15.1, in Gaussian basis sets with density fitting. Elements beyond Kr have scalar-relativistic core potentials, and lighter ones no relativity.", "search": "The learned potential OrbMol-v2 searched each molecule's shapes, conformers and spins. It sought the path from random guesses with the bonds half made, and by drawing the free molecules together, and followed each saddle down on both sides. Isomers of one complex are taken to interconvert freely.", "structures": "The lowest few forms of each molecule and the lowest path's saddles were relaxed in ωB97X-D3(BJ), in def2-TZVP with def2-SVP on C and H. So were that path's intermediates, and the reactants' complex and the deepest one where the potential binds them by over 34 kJ/mol, in one whole spin. That functional also gave the harmonic vibrations (by finite differences), the dipoles, the Mayer bond orders and the Hirshfeld charges, whose free atoms are spherical, spin-restricted Hartree–Fock ones.", "energies": "Single points on those structures in def2-TZVPD, with no counterpoise correction. ωB97M-V is the main method, and each molecule has the spin that is lowest in it. Open shells are unrestricted, and so is a singlet saddle, pair's complex or molecule with a partly filled d shell, where ωB97X-D3(BJ) finds that lower. Those states were tested for stability only in that functional, from which the others start. The d⁰ molecules of Cr, Ru and Os were tested too, unless a doubt says otherwise, but are taken as open shells only where all four functionals prefer that by 8 kJ/mol or more, since exact exchange favours it. Other singlet molecules are restricted and untested. r²SCAN has no exact exchange, and usually puts barriers too low. Spin–orbit coupling is left out, but for the levels of free O, OH and halogen atoms, which are from separate first-order PBE0 runs in our DFT code.", "thermal_terms": "Ideal gases at 1 bar, of rigid rotors with unscaled harmonic vibrations, each in one conformer. The entropy of modes under about 100 cm⁻¹ is damped by Grimme's formula. All the methods share these terms.", "rates": "Transition-state theory from the free reactants over each saddle, with Eckart's tunnelling. That is in series with their meeting, as hard spheres 5 Å across, and with the products' parting, by detailed balance with such a meeting (or for a single product, with its falling apart at kT/h). They're forward rates, in the limit of high pressure, with any complex in a steady state. An error of 10 kJ/mol changes one eightfold at 300 °C. The shared entropies' error can be tenfold too, and isn't in the spread."}, "known_errors": ["Against measurements on small molecules, ωB97M-V missed three of our five marks. Its reaction enthalpies are off by 7 kJ/mol on average (8%) in 27 cases with no transition metal, which passed, and by 20 (24%) in 14 with one, which missed. Its 16 rates of abstraction are off threefold on average, which passed. Its 12 other rates are off twentyfold, and their changes between like cases by 106%, which missed. The worst are its only two of transition metals: Ti(NMe2)4 with NH3 is ten million times too slow, for no known reason, and Fe(CO)4 with H2, which changes spin, 20,000 times too fast. Its 20 activation energies are off by 7 kJ/mol (42%), which missed. In that order CCSD(T), which lacks that Ti case, is off by 6%, 16%, elevenfold, eightfold and 21%. Four more cases have no calculated rate. Nearly all the rates are of silanes and germanes, and none is of Mo, W, Ru, Rh or Ir, nor of an exchange between centres, a silylation, an addition to an oxo or a transfer of O.", "In 47 random cases with a rate, most of them small, a separate search from other random starts gave one over ten times higher in 1 (2%), by 300,000 times, and over ten times lower in 2.", "DFT refines only the potential's lowest saddle for a stage, unless that fails. "], "molecules": {"MoI4": {"spin": "triplet", "other_spins_over_it_kJ_mol": {"singlet, as one determinant that mixes spins (⟨S²⟩ is 1.01 in ωB97M-V), so the pure spin's gap can be twice this": {"ωB97M-V": 33.4, "PW6B95-D3(BJ)": 30.6, "PBE0-D3(BJ)": 33.5, "r²SCAN-D4": 39.8}}, "reacting_bonds": ["Mo–I 2.53 Å, order 1.28"], "charges_e": ["Mo +0.34"], "dipole_D": 0.0, "symmetry_number": 12}, "(CH3)3CNH2": {"spin": "singlet", "reacting_bonds": ["H–N 1.02 Å, order 0.99"], "dipole_D": 1.29, "symmetry_number": 1}, "Mo((CH3)3CNH)I3": {"spin": "triplet", "other_spins_over_it_kJ_mol": {"singlet, as one determinant that mixes spins (⟨S²⟩ is 0.97 in ωB97M-V), so the pure spin's gap can be twice this": {"ωB97M-V": 32.8, "PW6B95-D3(BJ)": 28.1, "PBE0-D3(BJ)": 31.3, "r²SCAN-D4": 35.7}}, "reacting_bonds": ["Mo–N 1.86 Å, order 1.27"], "charges_e": ["Mo +0.45"], "dipole_D": 5.16, "symmetry_number": 1}, "HI": {"spin": "singlet", "reacting_bonds": ["H–I 1.61 Å, order 0.99"], "dipole_D": 0.51, "symmetry_number": 1}}, "reaction_enthalpy_at_298_K_kJ_mol": {"ωB97M-V": 9.0, "PW6B95-D3(BJ)": 27.3, "PBE0-D3(BJ)": 22.1, "r²SCAN-D4": 26.0, "range": "18.3 kJ/mol, 87% of their mean size", "signs": "agree"}, "of_which_zero_point_kJ_mol": -14.7, "reaction_entropy_at_298_K_J_mol_K": -10.1, "ωB97M-V_reaction_free_energy_at_1_bar_kJ_mol": {"100 °C": 13.1, "200 °C": 14.4, "300 °C": 15.6, "400 °C": 16.7}, "paths": [{"whole_spin": "triplet", "tries": 232, "path": "The lowest found. A lower one may exist.", "stages": [{"saddle_between": "the reactants' complex and the products' complex, by descents on the potential, whose saddle is like this one", "imaginary_mode_cm-1": "975i", "enthalpy_over_the_free_reactants_at_298_K_kJ_mol": {"ωB97M-V": 42.8, "PW6B95-D3(BJ)": 45.9, "PBE0-D3(BJ)": 30.9, "r²SCAN-D4": 33.8, "range": "15.0 kJ/mol, 39% of their mean size", "signs": "agree"}, "of_which_zero_point_kJ_mol": -12.9, "entropy_at_298_K_J_mol_K": -167.0, "parting": ["Mo–I 4.08 Å, order 0.10", "H–N 1.37 Å, order 0.28"], "forming": ["Mo–N 1.98 Å, order 0.88", "H–I 1.84 Å, order 0.72"], "charge_on_the_first_reactants_atoms_e": -0.15, "spin_on_them": 1.94, "structure_Å": "Mo 0.00 0.00 0.00; I 2.75 0.57 -2.96; I 1.40 1.95 0.81; I -1.58 -0.85 1.82; I -1.59 0.99 -1.71; C 0.78 -3.56 -0.08; H 0.27 -3.97 -0.96; H 0.01 -3.21 0.63; H 1.34 -4.37 0.40; C 1.72 -2.42 -0.47; C 2.79 -2.94 -1.45; H 3.50 -2.15 -1.73; H 3.34 -3.77 -0.99; H 2.32 -3.32 -2.37; C 2.38 -1.79 0.76; H 3.03 -0.96 0.47; H 2.99 -2.54 1.29; H 1.63 -1.43 1.48; N 0.93 -1.34 -1.13; H 0.36 -1.70 -1.89; H 1.75 -0.53 -1.87"}], "lowest_complexes_found": [{"what": "the reactants' complex", "enthalpy_over_the_free_reactants_at_298_K_kJ_mol": {"ωB97M-V": -88.7, "PW6B95-D3(BJ)": -82.0, "PBE0-D3(BJ)": -87.1, "r²SCAN-D4": -69.0, "range": "19.7 kJ/mol, 24% of their mean size", "signs": "agree"}, "entropy_at_298_K_J_mol_K": -167.7, "parting": ["Mo–I 2.58 Å, order 1.18", "H–N 1.02 Å, order 0.94"], "forming": ["Mo–N 2.33 Å, order 0.38", "H–I 2.80 Å, order 0.02"], "charge_on_the_first_reactants_atoms_e": -0.16, "spin_on_them": 1.96}]}], "rates": {"°C": [100, 200, 300, 400], "log10_rate_constant_cm3_per_molecule_and_s": {"ωB97M-V": [-21.0, -19.8, -18.9, -18.3], "PW6B95-D3(BJ)": [-21.4, -20.1, -19.2, -18.6], "PBE0-D3(BJ)": [-19.3, -18.5, -17.8, -17.4], "r²SCAN-D4": [-19.8, -18.8, -18.1, -17.6], "range": [2.1, 1.6, 1.4, 1.2]}, "ωB97M-V_log10_chance_per_collision": [-11.4, -10.3, -9.5, -8.9], "ωB97M-V_limited_at_300_°C_by": "a saddle", "ωB97M-V_tunnelling_factor_at_the_highest_saddle": [1.9, 1.5, 1.3, 1.2]}, "run_times": ["search over shapes, conformers and spins, with the learned potential OrbMol-v2, 4 runs (2 to 19 atoms): 7 to 163 s each on 4 vCPUs (AMD EPYC, Intel Xeon).", "ωB97X-D3(BJ) relaxations and vibrations, and single points in four functionals, in PySCF, 2 runs (5 to 19 atoms): 4,221 to 7,653 s each on 16 vCPUs (AMD EPYC).", "ωB97X-D3(BJ) relaxations and vibrations, and single points in four functionals, in PySCF, 2 runs (2 to 16 atoms): 11 to 340 s each on 4 vCPUs (AMD EPYC).", "search for a reaction's path, with the learned potential OrbMol-v2, 2 runs (21 atoms): 1,021 to 1,057 s each on 16 vCPUs (AMD EPYC).", "ωB97X-D3(BJ) saddle search and vibrations, and single points in four functionals, in PySCF (21 atoms): 5,277 s on 16 vCPUs (AMD EPYC).", "ωB97X-D3(BJ) relaxation of a complex, its vibrations, and single points in four functionals, in PySCF (21 atoms): 8,192 s on 16 vCPUs (Intel Xeon)."]}